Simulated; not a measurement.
{"material": "Pnma Cr₃C₂(001) on I4₁/a BaWO₄(001)", "family": "metals on semiconductors and insulators", "design": {"substrate": "BaWO4", "film": "Cr3C2", "fit": 1}, "method": "One abrupt interface between two stoichiometric slabs in vacuum, at 0 K, with the film strained to the substrate. Indices are on the axes of each space group's standard setting. Each crystal was relaxed beforehand in r²SCAN+rVV10 in VASP. The learned potential PET-MAD ranked its faces and endings, and with D3 chose the arrangement, and but for magnetic metals and some other magnets set the film's thinning and inner displacements and each slab's far face, which DFT holds as they are. r²SCAN+rVV10 in our DFT code (PAW, 480 eV, dipole correction) relaxed up to 6 Å on each side of the interface, and the same atoms of each slab alone, for up to three pairs of endings. The values are those of the pair with the highest work of separation less the cost of its two cuts, which is the potential's less what the bare slabs gain in DFT. Band edges are those of the unstrained bulk crystals in HSE06, plus any spin–orbit shift from r²SCAN in VASP, lined up by the atoms' potentials in each slab's middle, and followed to the interface along any field there.", "check_against_measurements": {"summary": "The barriers were compared with published measurements on 249 pairs, whatever face was measured and with a pair's two barriers related by its measured gap, and were 0.45 eV off for electrons and 0.53 for holes (root mean square), with the largest misses on wide gaps. Their differences between two substrates under one metal beat predicting none, though for electrons only narrowly without the gaps of over 5 eV, but those between two metals on one substrate didn't: they were 0.44 eV off against 0.38, though 70% of those measured at 0.2 eV or more had the right sign. The works were compared with those of 62 pairs, mostly from liquid drops on ceramics or glass and then raised by 28% (the median by which the solid metals' calculated surface energies exceed their liquids' measured surface tensions), and were 0.76 J/m² too high on average, most of all on nitrides, SiC and diamond, and their differences were worse than predicting none (1.04 against 0.54 J/m²). The dipole is unchecked. Where two metals' barriers were calculated to differ by 0.65 eV or more, the measured difference was typically a third of that, so a ranking of metals is the calculation's, and may not hold in real contacts. The 25 electron barriers that were calculated at 0.6 eV or less, with 1.5 eV or more for holes, were 0.5 eV too low on average. About a fifth of the library was added after this comparison: most of its magnets, ordered alloys and semimetals, every crystal of over 24 atoms, and those with Pr, Nd or a noble gas. Eleven electron barriers with those metals, seven of them Cr's, were then 0.77 eV off, or 0.43 without Cr on BN, which was 2.2 eV too low. Three more were stopped unfinished.", "properties": {"electron barrier": {"bar": "missed, with an error in a change of substrate of 0.63 eV, against a bar of 0.40 and 1.31 for predicting no change", "least_change_taken_as_resolved": "0.65 eV"}, "hole barrier": {"bar": "missed, with an error in a change of substrate of 0.80 eV, against a bar of 0.40 and 1.71 for predicting no change", "least_change_taken_as_resolved": "0.8 eV"}}, "failed": {"a barrier's change between two metals on one substrate": "an error of 0.44 eV, against a bar of 0.40 and 0.38 for predicting no change", "work of separation": "an error in a change of 1.04 J/m², against a bar of 0.45 and 0.54 for predicting no change"}}, "known_limit": "Against measurements of liquid metals on crystals with a gap, this method's works of separation did worse than predicting no change. They are those of ideal, clean faces, and can be many times the measured ones, above all on diamond, SiC and nitrides. Our DFT code often warns that a k-mesh, which is shifted off Γ, lacks the crystal's symmetry. For 107 bulk crystals with that warning, the HSE06 gaps were within 0.1 eV of VASP's. Its effect on the slabs is untested.", "warnings": ["Cr₃C₂ is taken to have no magnetic order, and so has no spin here, whether or not r²SCAN would give it a moment.", "Nothing tests how far the two crystals would react in time, or whether this interface could be grown. Other faces, endings or oxygen contents can give very different values."], "substrate": {"formula": "BaWO4", "space_group": "I4_1/a", "lattice_lengths_A": [5.609, 5.609, 12.56], "face": "(001)", "cells_in_the_ending": 1, "outer_planes_before_relaxing": "O₂, BaW at 1.0 Å, O₂ at 2.0 Å", "on_the_relaxed_bare_face": "each element's outermost atom lies at a depth of 0.0 Å for O, 0.9 Å for Ba and 1.0 Å for W", "hse06_gap_eV": 6.22, "r2scan_rvv10_gap_without_spin_orbit_coupling_eV": 5.19, "spin_orbit_coupling_included": true, "bare_ionisation_energy_eV": 8.03, "bare_electron_affinity_eV": 1.81}, "film": {"formula": "Cr3C2", "space_group": "Pnma", "lattice_lengths_A": [5.432, 2.79, 11.383], "face": "(001)", "cells_in_the_ending": 1, "outer_planes_before_relaxing": "Cr, CrC at 0.4 Å, CrC at 1.8 Å, Cr at 2.2 Å", "on_the_relaxed_bare_face": "each element's outermost atom lies at a depth of 0.0 Å for Cr and 0.4 Å for C", "note": "The lattice lengths are the unstrained crystal's, and the bare levels the strained film's.", "bare_work_function_eV": 4.7}, "fit": "2 cells of Cr₃C₂(001) on 1 of BaWO₄(001), with [010] along [100], in 31.5 Å² and 76 atoms; the film is strained by +3.3% and +0.5% in the plane and −1.4% along its normal", "values": {"electron_barrier_eV": 1.61, "hole_barrier_eV": 4.61, "work_of_separation_J_per_m2": 1.78, "shortest_distance_across_A": 1.97, "interface_dipole_eV": 1.28}, "standard_errors": {}, "definitions": {"electron_barrier_eV": "The substrate's conduction edge less the Fermi level.", "hole_barrier_eV": "The Fermi level less the substrate's valence edge.", "work_of_separation_J_per_m2": "The energy to part the interface into two relaxed slabs, with the film still strained.", "shortest_distance_across_A": "The shortest distance between an atom of the substrate and one of the film.", "interface_dipole_eV": "How far joining raises the film's levels against the substrate's, from where a common vacuum level puts them."}, "search": ["the learned potential PET-MAD, with D3's dispersion, relaxed 32 placings of 2 pairs of endings, and has a work of separation of 1.68 J/m² for this one", "BaWO₄ ends, before relaxing and in one cell of its face, in O₂, BaW at 1.0 Å, O₂ at 2.0 Å", "Cr₃C₂ ends, before relaxing and in one cell of its face, in Cr, CrC at 0.4 Å, CrC at 1.8 Å, Cr at 2.2 Å"], "other_endings": ["in the same DFT with Cr₃C₂ ending in CrC, CrC at 0.9 Å, Cr at 2.3 Å, CrC at 2.7 Å, which ranks 0.74 J/m² behind: electron barrier 1.44 eV, hole barrier 4.77 eV, dipole +0.93 eV and work of separation 1.04 J/m², with a bare work function of 4.18 eV for Cr₃C₂ and Cr–O nearest across (its joined cell's furthest atom, of O, moved 0.40 Å)"], "bonding": "shortest distance across 1.97 Å (Cr–O, the film's atom first); contacts within 1.17 times their covalent radii and 0.7 Å of both atoms' shortest: Cr–O 12.7 per nm² at 1.97–2.11 Å, Cr–W 3.2 per nm² at 2.75 Å, C–Ba 3.2 per nm² at 3.14 Å", "structure": {"cell_A": [[5.609, 0.0, 0.0], [0.0, 5.609, 0.0], [0.0, 0.0, 43.2]], "symbols": "O O Ba W O O O O Ba W O O O O Ba W O O O O Ba W O O O O Ba W O O O O Ba W O O C Cr Cr C Cr Cr C C Cr Cr C Cr Cr C Cr Cr C C Cr Cr C Cr Cr C Cr Cr C C Cr Cr C Cr Cr C Cr Cr C C Cr Cr", "substrate_atoms": 36, "positions_from_the_learned_potential_A": [[1.21, 3.6, 7.16], [4.38, 2.01, 7.16], [2.81, 5.61, 8.08], [5.61, 2.8, 8.16], [4.8, 4.11, 9.11], [0.81, 1.49, 9.1], [3.53, 1.51, 10.23], [2.08, 4.1, 10.23], [0.0, 0.0, 11.22], [2.81, 2.8, 11.22], [1.51, 2.09, 12.22], [4.1, 3.52, 12.22], [4.1, 0.72, 13.36], [1.51, 4.89, 13.36], [0.0, 2.8, 14.36], [2.8, 0.0, 14.36], [2.09, 1.3, 15.36], [3.52, 4.31, 15.36], [0.72, 4.31, 16.5], [4.89, 1.3, 16.5], [2.8, 2.8, 17.5], [0.0, 0.0, 17.5], [4.31, 4.89, 18.5], [1.3, 0.72, 18.5], [1.3, 3.52, 19.64], [4.31, 2.09, 19.64], [2.8, 0.02, 20.64], [0.0, 2.8, 20.61], [4.94, 4.12, 21.6], [0.72, 1.5, 21.6], [3.59, 1.79, 23.13], [2.34, 4.44, 23.28], [5.46, 0.01, 23.71], [2.73, 2.94, 24.18], [1.14, 2.11, 24.49], [4.27, 3.64, 25.25], [1.43, 4.47, 36.04], [2.83, 0.24, 35.86], [2.83, 3.2, 35.54], [1.43, 1.67, 35.4], [1.43, 4.77, 33.96], [2.83, 1.3, 33.82], [2.83, 3.35, 33.55], [1.43, 0.72, 32.46], [1.43, 2.78, 32.22], [2.83, 4.95, 31.86], [2.83, 2.61, 30.7], [1.43, 1.0, 30.44], [1.43, 3.85, 29.93], [2.83, 5.41, 29.69], [2.83, 2.13, 28.51], [1.41, 5.56, 28.04], [1.42, 3.5, 27.87], [2.84, 0.65, 26.91], [2.88, 4.11, 26.69], [1.41, 1.98, 26.41], [4.23, 4.47, 36.04], [0.03, 0.24, 35.86], [0.03, 3.2, 35.54], [4.23, 1.67, 35.4], [4.23, 4.77, 33.96], [0.03, 1.3, 33.82], [0.03, 3.35, 33.55], [4.23, 0.72, 32.46], [4.23, 2.78, 32.22], [0.03, 4.95, 31.86], [0.03, 2.61, 30.7], [4.23, 1.01, 30.45], [4.23, 3.85, 29.96], [0.03, 5.42, 29.68], [0.04, 2.13, 28.52], [4.25, 5.6, 28.12], [4.23, 3.53, 28.0], [5.61, 0.6, 26.81], [5.56, 4.1, 26.72], [4.22, 2.02, 26.52]], "relaxed_positions_A": [[1.21, 3.6, 7.16], [4.38, 2.01, 7.16], [2.81, 5.61, 8.08], [5.61, 2.8, 8.16], [4.8, 4.11, 9.11], [0.81, 1.49, 9.1], [3.53, 1.51, 10.23], [2.08, 4.1, 10.23], [0.0, 0.0, 11.22], [2.81, 2.8, 11.22], [1.51, 2.09, 12.22], [4.1, 3.52, 12.22], [4.1, 0.72, 13.36], [1.51, 4.89, 13.36], [0.0, 2.8, 14.36], [2.8, 0.0, 14.36], [2.09, 1.3, 15.36], [3.52, 4.31, 15.36], [0.72, 4.31, 16.5], [4.89, 1.3, 16.5], [2.8, 2.8, 17.5], [0.0, 0.0, 17.5], [4.31, 4.89, 18.5], [1.3, 0.72, 18.5], [1.3, 3.52, 19.64], [4.31, 2.09, 19.64], [2.8, 0.04, 20.72], [0.0, 2.8, 20.62], [4.93, 4.13, 21.59], [0.71, 1.51, 21.6], [3.61, 1.74, 23.13], [2.28, 4.39, 23.14], [5.47, -0.03, 23.72], [2.69, 2.93, 24.13], [1.11, 2.07, 24.44], [4.25, 3.61, 25.17], [1.36, 4.47, 36.0], [2.76, 0.24, 35.82], [2.76, 3.2, 35.5], [1.36, 1.67, 35.36], [1.36, 4.77, 33.92], [2.76, 1.3, 33.78], [2.77, 3.35, 33.51], [1.36, 0.72, 32.42], [1.36, 2.78, 32.18], [2.76, 4.95, 31.82], [2.76, 2.54, 30.65], [1.37, 1.0, 30.39], [1.36, 3.8, 29.91], [2.76, 5.37, 29.65], [2.76, 2.14, 28.45], [1.34, 5.52, 28.07], [1.36, 3.5, 27.83], [2.77, 0.65, 26.9], [2.8, 4.13, 26.6], [1.37, 1.95, 26.39], [4.17, 4.47, 36.0], [-0.04, 0.24, 35.82], [-0.04, 3.2, 35.5], [4.17, 1.67, 35.36], [4.17, 4.77, 33.92], [-0.04, 1.3, 33.78], [-0.04, 3.35, 33.51], [4.17, 0.72, 32.42], [4.17, 2.78, 32.18], [-0.04, 4.95, 31.82], [-0.04, 2.56, 30.65], [4.16, 0.99, 30.41], [4.16, 3.79, 29.92], [-0.04, 5.37, 29.65], [-0.02, 2.11, 28.45], [4.17, 5.56, 28.13], [4.16, 3.51, 27.93], [5.54, 0.6, 26.79], [5.5, 4.11, 26.67], [4.16, 2.0, 26.47]], "largest_force_eV_per_A": 0.054}, "run_times": ["structure search with the learned potential PET-MAD and D3 (76 atoms): 264 s on 16 vCPUs (Intel Xeon).", "r²SCAN+rVV10 potentials and edges of a bulk crystal in our DFT code (12 atoms): 6 s on 16 vCPUs (AMD EPYC).", "HSE06 band edges of a bulk crystal in our DFT code (12 atoms): 25 s on 16 vCPUs (Intel Xeon).", "r²SCAN+rVV10 relaxation of a slab in our DFT code, 5 runs (36 to 76 atoms): 55 to 609 s each on 16 vCPUs (AMD EPYC, Intel Xeon).", "r²SCAN+rVV10 single point of a slab in our DFT code, 5 runs (36 to 76 atoms): 30 to 262 s each on 16 vCPUs (AMD EPYC, Intel Xeon)."]}